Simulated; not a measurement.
{"material": "Fd-3m LaNi₂(110) on F-43m InAs(110)", "family": "metals on semiconductors and insulators", "design": {"substrate": "InAs", "film": "LaNi2", "fit": 1}, "method": "One abrupt interface between two stoichiometric slabs in vacuum, at 0 K, with the film strained to the substrate. Indices are on the axes of each space group's standard setting. Each crystal was relaxed beforehand in r²SCAN+rVV10 in VASP. The learned potential PET-MAD ranked its faces and endings, and with D3 chose the arrangement, and but for magnetic metals and some other magnets set the film's thinning and inner displacements and each slab's far face, which DFT holds as they are. r²SCAN+rVV10 in our DFT code (PAW, 480 eV, dipole correction) relaxed up to 6 Å on each side of the interface, and the same atoms of each slab alone, for up to three pairs of endings. The values are those of the pair with the highest work of separation less the cost of its two cuts, which is the potential's less what the bare slabs gain in DFT. Band edges are those of the unstrained bulk crystals in HSE06, plus any spin–orbit shift from r²SCAN in VASP, lined up by the atoms' potentials in each slab's middle, and followed to the interface along any field there.", "check_against_measurements": {"summary": "The barriers were compared with published measurements on 249 pairs, whatever face was measured and with a pair's two barriers related by its measured gap, and were 0.45 eV off for electrons and 0.53 for holes (root mean square), with the largest misses on wide gaps. Their differences between two substrates under one metal beat predicting none, though for electrons only narrowly without the gaps of over 5 eV, but those between two metals on one substrate didn't: they were 0.44 eV off against 0.38, though 70% of those measured at 0.2 eV or more had the right sign. The works were compared with those of 62 pairs, mostly from liquid drops on ceramics or glass and then raised by 28% (the median by which the solid metals' calculated surface energies exceed their liquids' measured surface tensions), and were 0.76 J/m² too high on average, most of all on nitrides, SiC and diamond, and their differences were worse than predicting none (1.04 against 0.54 J/m²). The dipole is unchecked. Where two metals' barriers were calculated to differ by 0.65 eV or more, the measured difference was typically a third of that, so a ranking of metals is the calculation's, and may not hold in real contacts. The 25 electron barriers that were calculated at 0.6 eV or less, with 1.5 eV or more for holes, were 0.5 eV too low on average. About a fifth of the library was added after this comparison: most of its magnets, ordered alloys and semimetals, every crystal of over 24 atoms, and those with Pr, Nd or a noble gas. Eleven electron barriers with those metals, seven of them Cr's, were then 0.77 eV off, or 0.43 without Cr on BN, which was 2.2 eV too low. Three more were stopped unfinished.", "properties": {"electron barrier": {"bar": "missed, with an error in a change of substrate of 0.63 eV, against a bar of 0.40 and 1.31 for predicting no change", "least_change_taken_as_resolved": "0.65 eV"}, "hole barrier": {"bar": "missed, with an error in a change of substrate of 0.80 eV, against a bar of 0.40 and 1.71 for predicting no change", "least_change_taken_as_resolved": "0.8 eV"}}, "failed": {"a barrier's change between two metals on one substrate": "an error of 0.44 eV, against a bar of 0.40 and 0.38 for predicting no change", "work of separation": "an error in a change of 1.04 J/m², against a bar of 0.45 and 0.54 for predicting no change"}}, "known_limit": "Against measurements of liquid metals on crystals with a gap, this method's works of separation did worse than predicting no change. They are those of ideal, clean faces, and can be many times the measured ones, above all on diamond, SiC and nitrides. Our DFT code often warns that a k-mesh, which is shifted off Γ, lacks the crystal's symmetry. For 107 bulk crystals with that warning, the HSE06 gaps were within 0.1 eV of VASP's. Its effect on the slabs is untested.", "warnings": ["Nothing tests how far the two crystals would react in time, or whether this interface could be grown. Other faces, endings or oxygen contents can give very different values."], "caution": "Some of these results are doubtful; see the notes after them.", "substrate": {"formula": "InAs", "space_group": "F-43m", "lattice_lengths_A": [6.088, 6.088, 6.088], "face": "(110)", "cells_in_the_ending": 1, "outer_planes_before_relaxing": "InAs, InAs at 2.2 Å", "on_the_relaxed_bare_face": "each element's outermost atom lies at a depth of 0.0 Å for As and 0.7 Å for In", "hse06_gap_eV": 0.29, "r2scan_rvv10_gap_without_spin_orbit_coupling_eV": 0.12, "spin_orbit_coupling_included": true, "bare_ionisation_energy_eV": 5.13, "bare_electron_affinity_eV": 4.84}, "film": {"formula": "LaNi2", "space_group": "Fd-3m", "lattice_lengths_A": [7.277, 7.277, 7.277], "face": "(110)", "cells_in_the_ending": 1, "outer_planes_before_relaxing": "Ni₂, La₂Ni₂ at 1.3 Å, Ni₂ at 2.6 Å", "on_the_relaxed_bare_face": "each element's outermost atom lies at a depth of 0.0 Å for La and 1.2 Å for Ni", "note": "The lattice lengths are the unstrained crystal's, and the bare levels the strained film's.", "bare_work_function_eV": 2.56}, "fit": "2 cells of LaNi₂(110) on 3 of InAs(110), with [001] along [1-1-2], in 78.6 Å² and 126 atoms; the film is strained by +2.5% and +2.5% in the plane and −2.6% along its normal", "values": {"electron_barrier_eV": -0.2, "hole_barrier_eV": 0.49, "work_of_separation_J_per_m2": 2.07, "shortest_distance_across_A": 2.26, "interface_dipole_eV": -2.08}, "standard_errors": {"electron_barrier_eV": 0.2, "hole_barrier_eV": 0.2, "interface_dipole_eV": 0.2}, "definitions": {"electron_barrier_eV": "The substrate's conduction edge less the Fermi level.", "hole_barrier_eV": "The Fermi level less the substrate's valence edge.", "work_of_separation_J_per_m2": "The energy to part the interface into two relaxed slabs, with the film still strained.", "shortest_distance_across_A": "The shortest distance between an atom of the substrate and one of the film.", "interface_dipole_eV": "How far joining raises the film's levels against the substrate's, from where a common vacuum level puts them.", "standard_errors": "Rough allowances for tied endings, a field in a slab, charge in r²SCAN's bands or a semimetal's gap on the k-mesh. They aren't statistical, and leave out the method's own error."}, "search": ["the learned potential PET-MAD, with D3's dispersion, relaxed 32 placings of 2 pairs of endings, and has a work of separation of 2.23 J/m² for this one", "InAs ends, before relaxing and in one cell of its face, in InAs, InAs at 2.2 Å", "LaNi₂ ends, before relaxing and in one cell of its face, in Ni₂, La₂Ni₂ at 1.3 Å, Ni₂ at 2.6 Å"], "other_endings": ["in the same DFT with LaNi₂ ending in La₂Ni₂, Ni₂ at 1.3 Å, La₂Ni₂ at 2.6 Å, which ranks 0.16 J/m² behind: electron barrier −0.40 eV, hole barrier 0.69 eV, dipole −1.77 eV and work of separation 1.93 J/m², with a bare work function of 2.66 eV for LaNi₂ and Ni–As nearest across (its joined cell's furthest atom, of La, moved 2.99 Å; less sure, for charge in r²SCAN's own bands, a negative barrier, a rearranged joined cell and a rearranged bare slab)"], "bonding": "shortest distance across 2.26 Å (Ni–As, the film's atom first); contacts within 1.17 times their covalent radii and 0.7 Å of both atoms' shortest: Ni–As 8.9 per nm² at 2.26–2.59 Å, Ni–In 14.0 per nm² at 2.58–2.93 Å, La–As 2.5 per nm² at 2.93–3.03 Å, La–In 2.5 per nm² at 3.26–3.27 Å", "structure": {"cell_A": [[4.305, 6.088, 0.0], [-8.609, 6.088, 0.0], [0.0, 0.0, 48.0]], "symbols": "In As In As In As In As In As In As In As In As In As In As In As In As In As In As In As In As In As In As In As In As In As In As In As In As In As In As In As In As In As In As In As In As In As La La Ni Ni Ni Ni La La Ni Ni Ni Ni La La Ni Ni Ni Ni La La Ni Ni Ni Ni La La Ni Ni Ni Ni La La Ni Ni Ni Ni La La Ni Ni Ni Ni La La Ni Ni Ni Ni La La Ni Ni Ni Ni La La Ni Ni Ni Ni", "substrate_atoms": 66, "positions_from_the_learned_potential_A": [[-4.3, 6.52, 7.41], [-2.15, 7.81, 6.68], [-2.14, 9.12, 8.99], [-4.3, 10.64, 9.11], [-4.3, 6.11, 11.26], [-2.15, 7.64, 11.21], [-2.15, 9.13, 13.38], [-4.3, 10.65, 13.38], [-4.3, 6.09, 15.53], [-2.15, 7.61, 15.53], [-2.15, 9.13, 17.69], [-4.3, 4.57, 17.69], [-4.3, 6.09, 19.84], [-2.15, 7.61, 19.84], [-2.15, 9.13, 21.99], [-4.3, 10.65, 21.99], [-4.29, 6.1, 24.11], [-2.16, 7.64, 24.2], [-2.22, 9.15, 26.37], [-4.44, 10.7, 26.32], [-4.05, 5.8, 28.39], [-0.56, 7.96, 29.33], [0.0, 0.43, 7.41], [-6.45, 7.81, 6.68], [-6.45, 9.12, 8.99], [0.01, 4.55, 9.11], [0.0, 0.02, 11.26], [-6.45, 7.64, 11.21], [-6.46, 9.13, 13.38], [0.0, 4.57, 13.38], [-4.3, 12.18, 15.53], [-6.46, 7.61, 15.53], [2.15, 3.04, 17.69], [-4.3, 10.65, 17.69], [0.0, 0.0, 19.84], [-6.46, 7.61, 19.84], [2.15, 3.04, 21.99], [0.0, 4.57, 21.99], [4.26, 6.07, 24.13], [-6.48, 7.54, 24.12], [2.09, 2.95, 26.25], [0.09, 4.7, 26.23], [-3.42, 8.83, 28.97], [-6.33, 7.45, 28.6], [0.0, 6.52, 7.41], [-2.15, 1.72, 6.68], [-2.14, 3.03, 8.99], [-4.3, 4.55, 9.11], [0.0, 6.11, 11.26], [-2.15, 1.55, 11.21], [-2.15, 3.04, 13.38], [-4.3, 4.57, 13.38], [-0.0, 6.09, 15.53], [2.15, 7.61, 15.53], [-2.15, 3.04, 17.69], [-0.0, 4.57, 17.69], [0.0, 6.09, 19.84], [2.15, 7.61, 19.84], [-2.15, 3.04, 21.99], [-4.3, 4.57, 21.99], [0.01, 6.14, 24.08], [-2.14, 1.55, 24.15], [-2.02, 3.13, 26.22], [-4.29, 4.48, 26.2], [3.69, 5.51, 28.82], [-1.31, 2.36, 28.66], [-4.68, 7.24, 41.32], [0.36, 0.66, 41.32], [2.15, 5.46, 40.82], [-4.31, 10.03, 40.82], [2.09, 3.09, 39.97], [-6.4, 4.79, 39.97], [3.77, 5.46, 38.55], [-3.77, 8.51, 38.55], [-6.46, 6.99, 38.82], [-0.01, 2.42, 38.82], [-6.43, 4.76, 37.43], [2.11, 3.14, 37.43], [-4.87, 6.97, 36.17], [0.54, 0.93, 36.17], [2.14, 5.48, 36.17], [-4.32, 10.03, 36.17], [2.15, 3.2, 34.97], [-6.47, 4.72, 34.96], [3.69, 5.51, 33.65], [-3.65, 8.63, 33.64], [-6.47, 7.03, 33.76], [-0.06, 2.34, 33.74], [-6.43, 4.86, 32.5], [-6.3, 9.22, 32.51], [-4.88, 6.89, 31.3], [0.32, 1.55, 31.08], [2.26, 5.32, 31.25], [-4.15, 10.22, 31.21], [-6.01, 9.32, 30.04], [-6.73, 5.31, 29.99], [-0.37, 4.19, 41.32], [-3.95, 3.7, 41.32], [-2.16, 8.51, 40.82], [-0.01, 6.98, 40.82], [-2.22, 6.14, 39.97], [-2.1, 1.75, 39.97], [-0.54, 8.51, 38.55], [0.54, 5.46, 38.55], [-2.16, 3.95, 38.82], [-4.31, 5.47, 38.82], [-2.12, 1.71, 37.43], [-2.19, 6.18, 37.43], [-0.56, 3.93, 36.17], [-3.76, 3.97, 36.17], [-2.16, 8.52, 36.17], [-0.01, 6.99, 36.17], [-2.16, 6.21, 34.98], [-2.2, 1.61, 34.98], [-0.49, 8.44, 33.65], [0.31, 5.04, 33.26], [-2.24, 3.86, 33.73], [-4.32, 5.44, 33.75], [2.05, 7.6, 32.54], [-2.27, 6.15, 32.55], [0.24, 4.96, 29.15], [-3.1, 3.8, 30.98], [-1.86, 9.04, 31.03], [-0.2, 6.96, 31.44], [-2.25, 6.55, 30.14], [1.67, 7.25, 30.03]], "relaxed_positions_A": [[-4.3, 6.52, 7.41], [-2.15, 7.81, 6.68], [-2.14, 9.12, 8.99], [-4.3, 10.64, 9.11], [-4.3, 6.11, 11.26], [-2.15, 7.64, 11.21], [-2.15, 9.13, 13.38], [-4.3, 10.65, 13.38], [-4.3, 6.09, 15.53], [-2.15, 7.61, 15.53], [-2.15, 9.13, 17.69], [-4.3, 4.57, 17.69], [-4.3, 6.09, 19.84], [-2.15, 7.61, 19.84], [-2.15, 9.13, 21.99], [-4.3, 10.65, 21.99], [-4.28, 6.09, 24.13], [-2.16, 7.65, 24.19], [-2.23, 9.09, 26.43], [-4.43, 10.69, 26.31], [-4.01, 5.89, 28.35], [-0.55, 7.98, 29.29], [0.0, 0.43, 7.41], [-6.45, 7.81, 6.68], [-6.45, 9.12, 8.99], [0.01, 4.55, 9.11], [0.0, 0.02, 11.26], [-6.45, 7.64, 11.21], [-6.46, 9.13, 13.38], [0.0, 4.57, 13.38], [-4.3, 12.18, 15.53], [-6.46, 7.61, 15.53], [2.15, 3.04, 17.69], [-4.3, 10.65, 17.69], [0.0, 0.0, 19.84], [-6.46, 7.61, 19.84], [2.15, 3.04, 21.99], [0.0, 4.57, 21.99], [4.24, 6.07, 24.13], [-6.48, 7.53, 24.1], [2.11, 2.93, 26.26], [0.12, 4.7, 26.23], [-3.42, 8.82, 29.03], [-6.35, 7.46, 28.61], [0.0, 6.52, 7.41], [-2.15, 1.72, 6.68], [-2.14, 3.03, 8.99], [-4.3, 4.55, 9.11], [0.0, 6.11, 11.26], [-2.15, 1.55, 11.21], [-2.15, 3.04, 13.38], [-4.3, 4.57, 13.38], [0.0, 6.09, 15.53], [2.15, 7.61, 15.53], [-2.15, 3.04, 17.69], [0.0, 4.57, 17.69], [0.0, 6.09, 19.84], [2.15, 7.61, 19.84], [-2.15, 3.04, 21.99], [-4.3, 4.57, 21.99], [0.01, 6.15, 24.09], [-2.14, 1.57, 24.15], [-2.01, 3.15, 26.25], [-4.3, 4.47, 26.2], [3.68, 5.49, 28.81], [-1.31, 2.28, 28.67], [-4.67, 7.24, 41.35], [0.37, 0.66, 41.35], [2.16, 5.47, 40.85], [-4.3, 10.03, 40.85], [2.1, 3.09, 40.0], [-6.39, 4.79, 40.0], [3.78, 5.46, 38.58], [-3.75, 8.51, 38.58], [-6.45, 6.99, 38.85], [0.0, 2.42, 38.85], [-6.42, 4.76, 37.46], [2.13, 3.14, 37.46], [-4.86, 6.97, 36.2], [0.55, 0.93, 36.2], [2.16, 5.48, 36.2], [-4.3, 10.03, 36.2], [2.17, 3.2, 34.99], [-6.48, 4.71, 34.99], [3.73, 5.5, 33.67], [-3.65, 8.61, 33.66], [-6.45, 7.03, 33.81], [-0.04, 2.36, 33.77], [-6.42, 4.87, 32.55], [-6.33, 9.19, 32.54], [-4.88, 6.86, 31.33], [0.33, 1.53, 31.1], [2.26, 5.29, 31.29], [-4.17, 10.23, 31.23], [-6.02, 9.32, 30.06], [-6.77, 5.31, 29.99], [-0.36, 4.19, 41.35], [-3.93, 3.7, 41.35], [-2.15, 8.51, 40.85], [0.01, 6.99, 40.85], [-2.2, 6.14, 40.0], [-2.08, 1.75, 40.0], [-0.53, 8.51, 38.58], [0.55, 5.46, 38.58], [-2.14, 3.95, 38.85], [-4.3, 5.47, 38.85], [-2.11, 1.71, 37.46], [-2.18, 6.18, 37.46], [-0.55, 3.93, 36.2], [-3.75, 3.97, 36.2], [-2.15, 8.52, 36.2], [-0.0, 6.99, 36.2], [-2.15, 6.22, 34.99], [-2.19, 1.6, 34.99], [-0.48, 8.47, 33.64], [0.37, 5.12, 33.36], [-2.22, 3.84, 33.74], [-4.32, 5.44, 33.8], [2.06, 7.63, 32.55], [-2.24, 6.07, 32.59], [0.19, 4.95, 29.15], [-3.16, 3.8, 30.93], [-1.83, 9.12, 31.04], [-0.26, 6.97, 31.43], [-2.26, 6.57, 30.19], [1.66, 7.2, 30.06]], "largest_force_eV_per_A": 0.026}, "notes_on_the_results": {"warnings": ["r²SCAN all but closes InAs's gap, so its edges are less sure.", "The Fermi level has reached r²SCAN's own conduction band, whose carriers hold it back, so the barriers are less sure. The edges are read just behind the relaxed atoms.", "A negative barrier's size isn't reliable, since the edges were corrected after the charge had settled, and the k-mesh misses the band's extremum. It means that there is little or no barrier, and that the other is about the gap.", "The joined cell has rearranged, moving an atom of In in InAs by 3.7 Å and an atom of La in LaNi₂ by 2.4 Å, and another search could end elsewhere.", "The crystals have begun to react or mix, and the values include that. These atoms have lost at least half of their shortest bonds to their own crystal, and are bonded to the other: 1 As of InAs (from In to Ni) and 1 La of LaNi₂ (from Ni to As).", "Alone, the slab of LaNi₂ has rearranged, moving an atom of La by 2.9 Å. Its bare levels are that slab's, and the work is measured against it."]}, "run_times": ["structure search with the learned potential PET-MAD and D3 (126 atoms): 330 s on 16 vCPUs (AMD EPYC).", "r²SCAN+rVV10 potentials and edges of a bulk crystal in our DFT code (2 atoms): 4 s on 16 vCPUs (AMD EPYC).", "HSE06 band edges of a bulk crystal in our DFT code (2 atoms): 6 s on 16 vCPUs (AMD EPYC).", "r²SCAN+rVV10 relaxation of a slab in our DFT code, 5 runs (60 to 126 atoms): 38 to 482 s each on 16 vCPUs (AMD EPYC).", "r²SCAN+rVV10 single point of a slab in our DFT code, 4 runs (60 to 126 atoms): 80 to 751 s each on 16 vCPUs (AMD EPYC, Intel Xeon).", "r²SCAN+rVV10 single point of a slab in our DFT code (60 atoms): 371 s on 16 vCPUs (AMD EPYC)."]}